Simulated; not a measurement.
{"formula": "Fr2KSbBr6", "space_group": "Fm-3m", "property": "band gap", "method": {"name": "HSE06, without phonons or spin–orbit coupling, but for the values that name the coupling", "program": "dft", "known_error": "In our tests on 31 oxides and halides of Zn, Cd, Ga, In, Ge, Sn or Sb, HSE06's gap was nearly always narrower than the measured one, by 0.55 eV on average."}, "notes": ["The change that spin–orbit coupling makes to the gap is from HSE06 made self-consistent with it.", "The remaining notes are on the crystal's structure and ground state.", "Nearly all the compounds of Fr from which the hull is built are copies of like elements' compounds, so a missing competing phase is likelier than usual."], "values": {"band_gap_eV": 3.6, "gap_type": "direct", "valence_top_at": "L", "conduction_bottom_at": "L", "least_direct_gap_eV": 3.6, "band_gap_with_spin_orbit_eV": 3.47, "least_direct_gap_with_spin_orbit_eV": 3.47}, "structure": {"cell": {"a": 11.683}, "sites": [["Fr", "8c", 0.25, 0.25, 0.25], ["K", "4a", 0, 0, 0], ["Sb", "4b", 0.5, 0.5, 0.5], ["Br", "24e", 0.2619, 0, 0]], "relaxed_in": "r²SCAN+rVV10", "starting_structure": "a guess, made by putting other elements into another crystal's structure, with its cell estimated from like compounds, by learned potentials and a fit to DFT's volumes"}, "ground_state": {"method": "r²SCAN+rVV10", "program": "dft", "energy_above_hull_meV_per_atom": 35, "band_gap_eV": 3.14, "band_gap_with_spin_orbit_eV": 3.02, "magnetic_order": "none"}, "run_times": {"this_property": ["HSE06 single point with band energies (10 atoms, 16 k-points, bands at 2 k-points): 10 s on 16 vCPUs (Intel Xeon).", "HSE06 single point (10 atoms, 2×2×2 k-mesh): 8 s on 16 vCPUs (Intel Xeon).", "HSE06+SOC single point (10 atoms, 2×2×2 k-mesh): 95 s on 32 vCPUs (Intel Xeon).", "Together these used 55 vCPU-minutes."]}}